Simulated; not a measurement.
{"series": "Mn in place of Nb at the dislocations of Nb", "what_changes": "the dislocation", "about": "These values are gathered from the members' own records, and the series may have further members that aren't given here. A pair of members is compared in the methods that have both. The methods disagree on it if two put it in opposite orders, each by more than any stated margin, and it's otherwise too close to tell if one is within that margin. Signs are counted likewise. A percentage is null where the mean size is within the margin. Agreement between methods doesn't show that they're right.", "quantities": [{"quantity": "the binding energy at the best place found, in eV (positive for attraction)", "methods_and_checks": ["Plane-wave PAW DFT, on periodic arrays of dislocations 1 to 4 nm apart. PBEsol relaxed the structures, or RPBE those of Fe, Co and Ni, and the other methods are single points. This kind of calculation narrowly missed its check against measurements. r²SCAN gave 9 of 13 bindings within a factor of 1.5 (median error 18%), while H in Al, N in Fe, O in Ta and Ag in Al were 36 to 70% too weak. Differences between like cases had 13 of 16 signs right, but a median error of 53%, where 50% was allowed. That covers only the hosts Al, Fe, Ni, Cu, Ag, Ta and W."], "members": [{"member": "1/2⟨111⟩ edge dislocation", "PBEsol": 0.65, "r²SCAN": 0.54, "RPBE": 0.59}, {"member": "1/2⟨111⟩ screw dislocation", "note": "Its record lists doubts.", "PBEsol": 0.0, "r²SCAN": 0.0, "RPBE": 0.01}, {"member": "1/2⟨111⟩ 71° mixed dislocation", "PBEsol": 0.68, "r²SCAN": 0.53, "RPBE": 0.63}], "agreement": {"margin": 0.03, "all methods": {"on_each_member's_sign": {"agree": 2, "disagree": 0, "too_close_to_tell": 1}, "on_each_pair's_order": {"agree": 2, "disagree": 0, "too_close_to_tell": 1}}, "r²SCAN against PBEsol": {"on_each_member's_sign": {"agree": 2, "disagree": 0, "too_close_to_tell": 1}, "on_each_pair's_order": {"agree": 2, "disagree": 0, "too_close_to_tell": 1}, "mean_difference": -0.0867, "mean_absolute_difference_as_percent_of_the_mean_size": 19.5, "mean_absolute_difference_in_changes_between_members_as_percent_of_their_mean_size": 22.1}, "RPBE against PBEsol": {"on_each_member's_sign": {"agree": 2, "disagree": 0, "too_close_to_tell": 1}, "on_each_pair's_order": {"agree": 2, "disagree": 0, "too_close_to_tell": 1}, "mean_difference": -0.0333, "mean_absolute_difference_as_percent_of_the_mean_size": 9.0, "mean_absolute_difference_in_changes_between_members_as_percent_of_their_mean_size": 10.3}}}]}